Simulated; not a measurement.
{"formula": "Ba3ScIrO6", "space_group": "R-3c", "property": "elastic stiffness", "method": {"name": "r²SCAN, from the stresses under strains of about 1% with the atoms relaxed, at 0 K", "program": "dft", "known_error": "In our tests of r²SCAN on semiconductors and insulators without moments, the bulk modulus was typically 6% from the measured one (167 crystals), and the shear modulus 4%, mostly too high (57)."}, "notes": ["The constants are the independent ones, in Voigt's notation, with x along a and y in the plane of a and b.", "The first three moduli are a polycrystal's, as Hill's means of Reuss's and Voigt's bounds, and they give the sound speeds and the Debye temperature. The hydrostatic bulk modulus is a single crystal's, in the limit of zero pressure. The minimum conductivity is Cahill's estimate of what vibrations alone would carry in the same solid fully disordered, at high temperature, and isn't the crystal's.", "An elastically stable crystal can still have unstable vibrations.", "The values leave out spin–orbit coupling.", "The remaining notes are on the crystal's structure and ground state.", "In our tests on compounds of Rh, Ir, Pd, Pt or Au with oxygen or a halogen, the gap in r²SCAN was typically 30 to 50% narrower than HSE06's, which may itself be too wide.", "With spin–orbit coupling a gap in r²SCAN is usually too narrow, so it needn't be nearer the real one than the gap without."], "structure": {"cell": {"a": 10.187, "c": 11.353}, "sites": [["Ba", "18e", 0.3679, 0, 0.25], ["Sc", "6a", 0, 0, 0.25], ["Ir", "6b", 0, 0, 0], ["O", "36f", 0.0181, 0.1633, 0.3789]], "relaxed_in": "r²SCAN", "starting_structure": "a guess, made by putting other elements into another crystal's structure, and relaxing or resizing it with learned potentials"}, "values": {"bulk_modulus_GPa": 116, "shear_modulus_GPa": 55.5, "young_modulus_GPa": 144, "poisson_ratio": 0.29, "elastically_stable": true, "elastic_constants_GPa": {"C11": 189, "C12": 86.0, "C13": 63.4, "C33": 244, "C44": 48.9, "C14": 6.4}, "density_g_per_cm3": 7.28, "hydrostatic_bulk_modulus_GPa": 116, "bulk_modulus_bounds_GPa": [116, 116], "shear_modulus_bounds_GPa": [53.9, 57.2], "universal_anisotropy_index": 0.31, "bulk_over_shear_modulus": 2.09, "young_moduli_along_x_y_z_GPa": [143, 143, 215], "linear_compressibilities_along_x_y_z_per_TPa": [3.05, 3.05, 2.51], "longitudinal_sound_speed_km_per_s": 5.11, "transverse_sound_speed_km_per_s": 2.76, "mean_sound_speed_km_per_s": 3.08, "debye_temperature_K": 368, "minimum_lattice_thermal_conductivity_W_per_m_K": 0.95}, "ground_state": {"method": "r²SCAN", "program": "dft", "energy_above_hull_meV_per_atom": 0, "magnetic_order": "none"}, "run_times": {"this_property": ["r²SCAN relaxation in a fixed cell for the elastic constants, 5 runs (22 atoms, 54 k-points): from 9 s (1 step) to 17 s (4 steps) on 16 vCPUs (AMD EPYC), summing to 76 s."]}}